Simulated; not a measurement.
{"series": "Core-level shifts of Li in wurtzite GaN", "what_changes": "its site, its partner and the charge", "about": "These values are gathered from the members' own records, and the series may have further members that aren't given here. A pair of members is compared in the methods that have both. The methods disagree on it if two put it in opposite orders, each by more than any stated margin, and it's otherwise too close to tell if one is within that margin. Signs are counted likewise. A percentage is null where the mean size is within the margin. Agreement between methods doesn't show that they're right.", "quantities": [{"quantity": "its Li 1s shift, against the line of Li_Ga(-2) in the same crystal, in eV", "methods_and_checks": ["Each is a ΔSCF shift in VASP, with a whole core hole, on r²SCAN's structure in a cell of 156 sites, and is positive for a higher binding energy. A small v is a vacancy. This method missed its lab check: r²SCAN's shifts of hosts' atoms were a mean 56% off those measured for the same bonds at surfaces, at interfaces and in films, mostly too large at charged defects and too small at neutral ones, and its shifts of guests were 89% off. That of Si–H in silicon had the wrong sign, and no metal's line was checked."], "members": [{"member": "Al_Ga–Li_Ga(-2)", "note": "The Li has 4 N at 2.03 to 2.05 Å.", "r²SCAN": 0.09, "HSE06": 0.09, "PBEsol": 0.08}, {"member": "Al_Ga–Li_i(+1)", "note": "The Li has 3 N at 1.95 to 1.97 Å and 6 Ga at 2.31 to 2.41 Å.", "r²SCAN": 3.97, "HSE06": 4.02, "PBEsol": 3.75}, {"member": "As_N–Li_Ga(-2)", "note": "The Li has 4 N at 2.00 to 2.59 Å, 1 As at 2.26 Å and 3 Ga at 2.73 Å.", "r²SCAN": 0.19, "HSE06": 0.17, "PBEsol": 0.18}, {"member": "As_N–Li_Ga(0)", "note": "The Li has 3 N at 1.91 to 1.94 Å, 1 As at 2.39 Å and 2 Ga at 2.55 Å. In r²SCAN an atom of As_N–Li_Ga(0) moved 0.37 Å from the start, which was HSE06's shape, so the two functionals may differ on its structure.", "r²SCAN": 1.86, "HSE06": 1.93, "PBEsol": 1.77}, {"member": "As_N–Li_i(+1)", "note": "The Li has 3 N at 1.98 to 2.00 Å, 6 Ga at 2.35 to 2.45 Å and 1 As at 2.56 Å.", "r²SCAN": 3.81, "HSE06": 3.84, "PBEsol": 3.59}, {"member": "B_Ga–Li_Ga(-2)", "note": "The Li has 4 N at 2.01 to 2.14 Å.", "r²SCAN": 0.26, "HSE06": 0.27, "PBEsol": 0.25}, {"member": "B_Ga–Li_i(+1)", "note": "The Li has 5 N at 1.87 to 2.29 Å, 1 B at 2.11 Å and 5 Ga at 2.25 to 2.54 Å.", "r²SCAN": 3.76, "HSE06": 3.78, "PBEsol": 3.55}, {"member": "Be_Ga–Li_i(0)", "note": "The Li has 5 N at 1.88 to 2.29 Å, 1 Be at 2.10 Å and 5 Ga at 2.27 to 2.61 Å.", "r²SCAN": 3.28, "HSE06": 3.3, "PBEsol": 3.08}, {"member": "Ca_Ga–Li_i(0)", "note": "The Li has 3 N at 1.85 to 1.94 Å and 6 Ga at 2.26 to 2.44 Å.", "r²SCAN": 3.06, "HSE06": 3.08, "PBEsol": 2.87}, {"member": "Cd_Ga–Li_i(0)", "note": "The Li has 3 N at 1.95 to 1.97 Å, 5 Ga at 2.35 to 2.39 Å and 1 Cd at 2.40 Å.", "r²SCAN": 3.42, "HSE06": 3.46, "PBEsol": 3.2}, {"member": "F_N–Li_Ga(0)", "note": "The Li has 3 N at 1.96 to 1.98 Å and 1 F at 2.23 Å.", "r²SCAN": 1.43, "HSE06": 1.48, "PBEsol": 1.41}, {"member": "Ge_Ga–Li_Ga(-1)", "note": "The Li has 4 N at 2.01 to 2.09 Å.", "r²SCAN": 0.51, "HSE06": 0.53, "PBEsol": 0.5}, {"member": "In_Ga–Li_Ga(-2)", "note": "The Li has 4 N at 2.00 to 2.04 Å.", "r²SCAN": -0.05, "HSE06": -0.05, "PBEsol": -0.04}, {"member": "In_Ga–Li_i(+1)", "note": "The Li has 3 N at 1.89 to 1.95 Å and 6 Ga at 2.29 to 2.43 Å.", "r²SCAN": 3.75, "HSE06": 3.79, "PBEsol": 3.55}, {"member": "Li_Ga–F_i(-1)", "note": "The Li has 1 F at 1.75 Å, 3 N at 1.95 to 2.03 Å and 3 Ga at 2.66 to 2.72 Å.", "r²SCAN": 0.88, "HSE06": 0.89, "PBEsol": 0.87}, {"member": "Li_Ga–H_i(-1)", "note": "The Li has 1 H at 1.81 Å, 3 N at 1.92 Å and 3 Ga at 2.66 Å.", "r²SCAN": 0.99, "HSE06": 1.0, "PBEsol": 0.96}, {"member": "Li_Ga–Li_i(-1), its first Li", "note": "The Li has 4 N at 1.85 to 2.23 Å and 1 Li at 1.92 Å.", "r²SCAN": 1.12, "HSE06": 1.12, "PBEsol": 1.07}, {"member": "Li_Ga–Li_i(-1), its second Li", "note": "The Li has 5 N at 1.90 to 2.38 Å, 1 Li at 1.92 Å and 4 Ga at 2.32 to 2.54 Å.", "r²SCAN": 2.67, "HSE06": 2.68, "PBEsol": 2.49}, {"member": "Li_Ga–O_N(-1)", "note": "The Li has 3 N at 2.00 to 2.01 Å and 1 O at 2.12 Å.", "r²SCAN": 0.93, "HSE06": 0.96, "PBEsol": 0.9}, {"member": "Li_Ga–P_N(-2)", "note": "The Li has 3 N at 2.00 Å and 1 P at 2.23 Å.", "r²SCAN": 0.0, "HSE06": -0.02, "PBEsol": -0.01}, {"member": "Li_Ga–S_N(-1)", "note": "The Li has 3 N at 1.96 to 1.97 Å and 1 S at 2.22 Å.", "r²SCAN": 0.52, "HSE06": 0.53, "PBEsol": 0.5}, {"member": "Li_Ga–Sc_Ga(-2)", "note": "The Li has 4 N at 2.01 to 2.05 Å.", "r²SCAN": 0.07, "HSE06": 0.07, "PBEsol": 0.07}, {"member": "Li_Ga–Si_Ga(-1)", "note": "The Li has 4 N at 2.01 to 2.13 Å.", "r²SCAN": 0.62, "HSE06": 0.64, "PBEsol": 0.61}, {"member": "Li_Ga–Sn_Ga(-1)", "note": "The Li has 4 N at 2.00 to 2.05 Å.", "r²SCAN": 0.42, "HSE06": 0.43, "PBEsol": 0.41}, {"member": "Li_Ga–v_N(+1)", "note": "The Li has 3 N at 1.93 to 1.94 Å.", "r²SCAN": 1.62, "HSE06": 1.67, "PBEsol": 1.62}, {"member": "Li_Ga–v_N(-1)", "note": "The Li has 3 N at 1.95 Å.", "r²SCAN": 0.96, "HSE06": 0.97, "PBEsol": 0.94}, {"member": "Li_i(+1)", "note": "The Li has 3 N at 1.95 Å and 6 Ga at 2.32 to 2.40 Å.", "r²SCAN": 3.95, "HSE06": 3.99, "PBEsol": 3.73}, {"member": "Mg_Ga–Li_i(0)", "note": "The Li has 3 N at 1.94 to 2.00 Å, 1 Mg at 2.30 Å and 5 Ga at 2.32 to 2.46 Å.", "r²SCAN": 3.51, "HSE06": 3.54, "PBEsol": 3.3}, {"member": "P_N–Li_i(+1)", "note": "The Li has 3 N at 1.98 to 1.99 Å, 6 Ga at 2.34 to 2.45 Å and 1 P at 2.54 Å.", "r²SCAN": 3.85, "HSE06": 3.89, "PBEsol": 3.63}, {"member": "Sc_Ga–Li_i(+1)", "note": "The Li has 3 N at 1.90 to 1.94 Å and 6 Ga at 2.29 to 2.42 Å.", "r²SCAN": 3.68, "HSE06": 3.72, "PBEsol": 3.47}, {"member": "Zn_Ga–Li_i(0)", "note": "The Li has 5 N at 1.93 to 2.50 Å, 1 Zn at 2.24 Å and 5 Ga at 2.32 to 2.50 Å.", "r²SCAN": 3.42, "HSE06": 3.47, "PBEsol": 3.2}], "agreement": {"margin": 0.1, "all methods": {"on_each_member's_sign": {"agree": 27, "disagree": 0, "too_close_to_tell": 4}, "on_each_pair's_order": {"agree": 435, "disagree": 0, "too_close_to_tell": 30}}, "HSE06 against r²SCAN": {"on_each_member's_sign": {"agree": 27, "disagree": 0, "too_close_to_tell": 4}, "on_each_pair's_order": {"agree": 436, "disagree": 0, "too_close_to_tell": 29}, "mean_difference": 0.0223, "mean_absolute_difference_as_percent_of_the_mean_size": 1.3, "mean_absolute_difference_in_changes_between_members_as_percent_of_their_mean_size": 1.4}, "PBEsol against r²SCAN": {"on_each_member's_sign": {"agree": 27, "disagree": 0, "too_close_to_tell": 4}, "on_each_pair's_order": {"agree": 436, "disagree": 0, "too_close_to_tell": 29}, "mean_difference": -0.0984, "mean_absolute_difference_as_percent_of_the_mean_size": 5.2, "mean_absolute_difference_in_changes_between_members_as_percent_of_their_mean_size": 6.1}}}]}